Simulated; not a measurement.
{"what": "One Ne atom of 25 eV hits bare monoclinic HfO₂(-111), along the normal, as an ion from a plasma would", "aimed_at": "point 1 of an evenly scattered sequence", "series": "Other records change one of the energy, the projectile, the angle, the aim and the surface.", "method": "Born–Oppenheimer dynamics on r²SCAN forces from plane-wave PAW DFT in VASP, at a cutoff of 400 eV, with the PAW files O_GW_new, Hf_sv_GW and Ne_GW, the Γ point, Gaussian smearing of 0.08 eV and no dipole correction. Our script moved the atoms by velocity Verlet, with a varying time step. The slab was relaxed in r²SCAN, to forces of 0.03 eV/Å, and starts at rest, with no thermal or zero-point motion. The Ne arrives as a neutral atom with 25 eV far from the surface, and stands for an ion that has been neutralised on its way in. The atoms at the slab's back are on weak springs, with friction and a mass of at least 16 daltons, so that they take up the shock as a deep solid would. Atoms over 4.6 Å to the side of the first contact have a weaker friction, which takes up what would have spread sideways, unless the projectile has touched them or they're off their sites. Spin-polarised states are tried as atoms come loose. They're also tried every 70 steps while a bond is broken. If a trial's state is lower, and the atom or group that gains the moment is loose, that gets the difference back as motion, having been pulled back by too high a state. Otherwise the difference is lost. Whatever comes clear of the slab is taken out of the cell, and its energy is corrected for the rest of its way by calculating it and the slab apart. The run ends 60 fs after the last atom had 1 eV or was on its way out, or at a limit of time or steps. It goes on for up to 510 fs after the hardest collision while a halogen, or a projectile heavier than He, is driven in and most of the energy is potential, since it may then rebound. If a bond has changed, an atom other than H is over 2 Å from its place, or the slab has gained or lost an atom, it's then relaxed with its back held, which is a sudden quench.", "surface": "The slab was cut from the bulk crystal, with 3 trilayers, of which the lowest is held. Its back is bare and relaxed. For this impact it was thickened by 3.2 Å of its crystal. The cell is Hf₄₈O₉₆, over 131 Å², and 12.0 Å thick. Here only 27 atoms count as its back, and the rest are free.", "known_errors": "This is one trajectory, and no yield or mean. The first collision changes smoothly with the aim and the energy, but what leaves and what damage stays can change wholly with a shift of a few tenths of an Å, as a real surface's vibrations would bring. The surface is undamaged, where one under a plasma is soon disordered. The electrons stay in their ground state, so an ion's neutralisation energy and any heating of the electrons are left out. Along the part of its path that lies no more than 1 Å outside the slab, Lindhard and Scharff's formula puts the projectile's loss to them at 1.8 eV (7% of its energy), which is only a rough guide for so slow an atom, and ignores the slab's gap, which should lessen it. The usual cells' sizes and frictions were tested with the learned potential NEP89 and a ZBL repulsion, on 780 impacts of Ar at 25 to 75 eV on 13 surfaces, against cells of about 800 to 1,500 atoms, which for the amorphous ones were wider but no deeper. The projectile's fate was the same in 97%, and the energy that it kept differed by a mean 0.4% of the impact's. Where either cell lost an atom off its top, both lost as many in about 70%. The counts of broken bonds differed by 28% of their mean. This sort of impact hasn't been checked against measurements.", "depths": "Depths count down from the host's top, which is the highest atom of its own elements in the slab at rest, outside any loose molecule, and are negative above that. Bonds are judged by distance.", "first_atoms_near_the_line_of_flight_in_r²SCAN": [{"atom": "O", "depth_Å": 1.17, "off_the_line_by_Å": 0.8, "bonded_to": "3 Hf", "its_shortest_bond_Å": 2.07, "Bader_charge_e": -1.32}, {"atom": "Hf", "depth_Å": 1.18, "off_the_line_by_Å": 1.59, "bonded_to": "6 O", "its_shortest_bond_Å": 2.0, "Bader_charge_e": 2.62}, {"atom": "O", "depth_Å": 3.14, "off_the_line_by_Å": 1.78, "bonded_to": "3 Hf", "its_shortest_bond_Å": 2.0, "Bader_charge_e": -1.28}, {"atom": "O", "depth_Å": 5.07, "off_the_line_by_Å": 0.73, "bonded_to": "4 Hf", "its_shortest_bond_Å": 2.14, "Bader_charge_e": -1.36}], "outcome_in_r²SCAN": "The Ne is still trapped at the end, and once relaxed lies 2.0 Å beneath the host's top, 2.26 Å from the nearest Hf. Nothing leaves within 232 fs. Once relaxed, atoms of the slab that have moved by over 1 Å: none. The furthest move is 0.99 Å. Bonds between its remaining atoms that are broken: 1 Hf–O. New ones: none.", "the_trajectory_in_r²SCAN": {"fs": 232, "steps": 104, "the_projectile's_greatest_depth_Å": 2.14, "its_closest_approaches_Å": {"Hf": 1.66, "O": 1.43}, "greatest_kinetic_energy_of_one_of_the_slab's_atoms_eV": {"O": {"in_the_trajectory": 9.84, "from_a_head-on_collision_of_two_free_atoms": 24.67}, "Hf": {"in_the_trajectory": 1.38, "from_a_head-on_collision_of_two_free_atoms": 9.13}}, "where_the_energy_is_at_the_end_eV": {"the_motion_of_all_that_left": 0.0, "the_motion_of_all_that_stayed": 8.98, "potential_energy": 12.85, "taken_up_by_friction": 3.62, "lost_by_the_total's_error": -0.45}, "some_steps": {"columns": ["fs", "the projectile's depth, Å", "its kinetic energy, eV", "its nearest atom, Å", "the slab's kinetic energy, eV", "the potential energy, eV"], "rows": [[0.8, -2.42, 25.02, "O 3.34", 0.0, -0.02], [5.0, -1.77, 25.01, "O 2.90", 0.0, -0.02], [9.2, -1.12, 24.8, "O 2.42", 0.0, 0.18], [13.5, -0.47, 22.89, "O 1.84", 0.04, 2.01], [18.3, 0.16, 12.91, "O 1.43", 2.32, 9.77], [19.4, 0.28, 10.04, "O 1.43", 4.26, 10.71], [27.1, 0.72, 4.84, "Hf 1.71", 10.01, 10.09], [35.6, 0.98, 4.77, "O 1.94", 9.26, 10.91], [68.0, 1.63, 2.03, "O 1.75", 8.75, 14.16], [100.6, 1.76, 1.04, "O 2.11", 9.23, 14.35], [127.2, 2.11, 0.22, "O 2.24", 8.45, 15.56], [211.2, 1.74, 0.1, "Hf 2.19", 9.56, 12.63]]}}, "the_hardest_collision": {"about": "The step with the greatest force on the projectile, before anything had left. Its potential energy counts from the slab at rest and the projectile far away, and is a single point in each method on r²SCAN's structures.", "fs": 19.4, "depth_Å": 0.28, "nearest_atom": "O", "distance_Å": 1.43, "r²SCAN_force_eV_per_Å": 31.7, "the_projectile's_kinetic_energy_eV": 10.04, "potential_energy_eV": {"r²SCAN": 10.71, "r²SCAN+rVV10": 10.58, "PBEsol": 10.28, "RPBE": 11.39}, "the_methods'_spread": "1.11 eV, which is 4% of the impact's energy"}, "afterwards": {"about": "The slab was relaxed in r²SCAN to forces of 0.06 eV/Å, which can leave a few tenths of an eV of strain. The lasting energy is that of this slab over the untouched slab's and the free projectile's. The other methods' are single points on r²SCAN's structures.", "lasting_energy_eV (negative is downhill)": {"r²SCAN": 2.4, "r²SCAN+rVV10": 2.28, "PBEsol": 2.34, "RPBE": 2.88}, "methods_on_its_sign": "they agree", "the_projectile's_place": "-1.18 0.84 -1.97"}, "starting_structure": {"about": "36 atoms at and beneath the first contact, relaxed in r²SCAN. All places are in Cartesian Å, with x and y from the aim, and z from the host's top. The line of flight crosses x = y = 0 at z = 2.00.", "cell": [[11.87, 0.0, 0.0], [-4.945, 11.033, 0.0], [0.0, 0.0, 26.0]], "r²SCAN_gap_on_these_k-points_eV": 4.42, "atoms": ["O 0.83 2.14 0.00", "O -2.49 -2.45 -0.44", "O 3.78 1.22 -0.44", "O -1.90 1.15 -0.56", "O 3.71 -2.53 -0.56", "Hf -0.69 3.01 -0.90", "Hf -1.35 -4.34 -0.90", "Hf 4.92 -0.66 -0.90", "O -0.06 -2.66 -0.96", "O 0.60 4.69 -0.96", "O 0.72 -0.34 -1.17", "Hf -1.30 -0.92 -1.18", "Hf 1.92 1.33 -1.43", "Hf -4.34 -2.35 -1.43", "Hf 1.85 -2.13 -1.48", "Hf -3.76 1.55 -1.48", "O -3.33 -0.46 -1.97", "O 2.93 3.22 -1.97", "O 2.27 -4.14 -1.97", "O 3.08 -0.56 -2.18", "O -2.53 3.12 -2.18", "O 0.24 2.26 -2.50", "O -1.24 -1.28 -3.14", "O 1.46 -2.20 -3.54", "O -4.14 1.48 -3.54", "O 2.26 1.37 -3.76", "Hf -2.99 -0.39 -4.08", "O -1.72 1.22 -4.22", "Hf 2.77 -0.61 -4.30", "Hf -2.83 3.07 -4.30", "Hf 0.22 1.81 -4.49", "O -0.90 3.64 -4.62", "O -1.56 -3.72 -4.62", "Hf -0.30 -2.14 -4.77", "O 0.70 -0.19 -5.07", "O -1.97 -1.20 -5.65"]}, "run_times": ["r²SCAN relaxation in VASP (144 atoms): 2,528 s on 32 vCPUs (Intel Xeon).", "single points of a free atom or molecule in VASP, in several spin states (r²SCAN) (1 atoms): 35 s on 16 vCPUs (AMD EPYC).", "a leg of a r²SCAN trajectory in VASP, 2 runs (145 atoms): 5,177 to 7,307 s each on 32 vCPUs (Intel Xeon).", "single points in VASP (r²SCAN, r²SCAN+rVV10, PBEsol, RPBE), 3 runs (144 to 145 atoms): 392 to 798 s each on 32 vCPUs (AMD EPYC, Intel Xeon).", "single points of a free atom or molecule in VASP, in several spin states (r²SCAN, r²SCAN+rVV10, PBEsol, RPBE) (1 atoms): 72 s on 16 vCPUs (AMD EPYC).", "r²SCAN relaxation in VASP, after an impact (145 atoms): 2,207 s on 32 vCPUs (AMD EPYC).", "r²SCAN single point in VASP, with Bader's charges by critic2 (144 atoms): 340 s on 32 vCPUs (Intel Xeon)."]}